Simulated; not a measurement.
{"formula": "TaO2At", "space_group": "Cmcm", "property": "orbital make-up of the electronic states", "method": {"name": "r²SCAN+rVV10, with Löwdin's projections of the states", "program": "our DFT code", "known_error": "In our tests on 61 crystals, our DFT code and VASP agreed within 0.05 eV on a centre and 1 point on a share nine times in ten, but another choice of orbitals often changes a share by 10 to 60% of itself, and typically moves a centre by 0.1 eV, or by 0.3 for an early metal's d and 0.7 for a metal's p."}, "notes": ["Our DFT code projects the states on free atoms' orbitals, made orthogonal by Löwdin's method, and our own script averages over energy, so counts and shares are approximate.", "A shell's centre is the mean energy of the middle 80% of its filled states, over all its element's atoms, and its marks are the means around their 10% and 90% points. Its count includes its share of the bonds, so a formally empty shell has one too.", "What a shell has below the lowest energy that is counted, as in the 2s bands of N, O and F, is left out, so its count can be short.", "Energies are from the valence-band top, and states are counted down to −12 eV. A shell may have gaps between its marks, so its centre is a mean and needn't be a level. Weight in a distant band can pull a mark far out, and the centre too.", "The shares of the highest filled and the lowest empty state are means over any states that are degenerate with them. Those within 0.3 eV can differ, since a flatter band nearby can outweigh that state.", "The rest of the states lies in shells that aren't named, such as most elements' outer s, or in no orbital, as between the atoms. Most metals' empty p shells aren't projected on, so their neighbours' counts and shares take in part of that weight.", "These states are calculated without spin–orbit coupling, which would split At 6p and Ta 5d, and could mix or swap the make-up of the band edges.", "The remaining notes are on the crystal's structure and ground state.", "Nearly all the compounds of At from which the hull is built are copies of like elements' compounds, so a missing competing phase is likelier than usual.", "Spin–orbit coupling, left out unless a result names it, is strong in At. In our r²SCAN tests it raised four astatides' formation energies by 0.2 eV per At atom, lowered KAtF₄'s by as much, and narrowed the astatides' gaps by up to 0.9 eV.", "The ground state's two gaps alone don't show whether spin–orbit coupling has inverted the bands."], "caution": "The crystal's structure or ground state is in some doubt; see the notes after the results.", "structure": {"cell": {"a": 3.85, "b": 21.5, "c": 3.814}, "sites": [["Ta", "4c", 0, 0.0639, 0.25], ["O", "4c", 0, 0.5706, 0.25], ["O", "4c", 0, 0.9688, 0.25], ["At", "4c", 0, 0.8259, 0.25]], "relaxed_in": "r²SCAN+rVV10", "starting_structure": "a guess, made by putting other elements into another crystal's structure, with its cell estimated from like compounds, by learned potentials and a fit to DFT's volumes"}, "values": {"filled_shells": {"Ta 5d": {"electrons_per_atom": 2.5, "centre_eV": -5.7, "lower_mark_eV": -8.1, "upper_mark_eV": -2.3}, "O 2p": {"electrons_per_atom": 4.9, "centre_eV": -5.28, "lower_mark_eV": -7.9, "upper_mark_eV": -3.1}, "At 6p": {"electrons_per_atom": 5.1, "centre_eV": -2.47, "lower_mark_eV": -4.5, "upper_mark_eV": -0.9}}, "shares_within_0.3_eV_of_the_valence_band_top_percent": {"At 6p": 85, "Ta 5d": 11, "O 2p": 4, "the rest": 1}, "shares_within_0.3_eV_of_the_conduction_band_bottom_percent": {"Ta 5d": 95, "O 2p": 4, "At 6p": 1}, "shares_of_the_highest_filled_state_percent": {"At 6p": 90, "Ta 5d": 6, "O 2p": 4, "the rest": 1}, "shares_of_the_lowest_empty_state_percent": {"Ta 5d": 100}}, "ground_state": {"method": "r²SCAN+rVV10", "program": "our DFT code", "energy_above_hull_meV_per_atom": 0, "magnetic_order": "none"}, "notes_on_the_results": {"notes": ["The remaining notes are on the crystal's structure and ground state.", "In r²SCAN+rVV10, a gap as narrow as this crystal's is often half the real one, or less."]}, "run_times": {"this_property": ["Our DFT code, r²SCAN+rVV10 single point with density of states (8 atoms, 8×8×8 k-mesh, 15×15×15 k-mesh for the density of states): 64 s on 16 vCPUs (Intel Xeon)."]}}